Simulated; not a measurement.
{"material": "Pm-3m RbAu(110) on Cmc2₁ BaMgF₄(010)", "family": "junctions of semiconductors and insulators", "design": {"substrate": "BaMgF4", "film": "RbAu", "fit": 1}, "method": "One abrupt interface between two stoichiometric slabs in vacuum, at 0 K, with the film strained to the substrate. Indices are on the axes of each space group's standard setting. Each crystal was relaxed beforehand in r²SCAN+rVV10 in VASP. The learned potential PET-MAD ranked its faces and endings, and with D3 chose the arrangement, and but for magnetic metals and some other magnets set the film's thinning and inner displacements and each slab's far face, which DFT holds as they are. r²SCAN+rVV10 in our DFT code (PAW, 480 eV, dipole correction) relaxed up to 6 Å on each side of the interface, and the same atoms of each slab alone, for up to three pairs of endings. The values are those of the pair with the highest work of separation less the cost of its two cuts, which is the potential's less what the bare slabs gain in DFT. Band edges are those of the unstrained bulk crystals in HSE06, plus any spin–orbit shift from r²SCAN in VASP, lined up by the atoms' potentials in each slab's middle, and followed to the interface along any field there.", "check_against_measurements": {"summary": "The valence offsets were compared with published measurements on 103 pairs, whatever face was measured, and the conduction offsets on 40, many of them derived from measured gaps. They were 0.91 and 0.93 eV off (root mean square). Half of the valence offsets were within 0.38 eV, but 19 missed by over 1 eV, and the worst by 3.9 eV. Sorted afterwards, those with a face that is said to be made neutral by a partly filled plane, or with a warning of a field, did no better than predicting no change, and those with a gap of over 6 eV were about 1.2 eV off. The work and the dipole are unchecked. About a fifth of the library was added after this comparison: most of its magnets, ordered alloys and semimetals, every crystal of over 24 atoms, and those with Pr, Nd or a noble gas.", "properties": {"valence offset": {"bar": "missed, with a mean error in a change of 0.92 eV, against a bar of 0.35 and 1.76 for predicting no change", "least_change_taken_as_resolved": "0.95 eV"}, "conduction offset": {"bar": "missed, with a mean error in a change of 0.70 eV, against a bar of 0.35 and 1.42 for predicting no change", "least_change_taken_as_resolved": "0.95 eV"}}}, "known_limit": "Our DFT code often warns that a k-mesh, which is shifted off Γ, lacks the crystal's symmetry. For 107 bulk crystals with that warning, the HSE06 gaps were within 0.1 eV of VASP's. Its effect on the slabs is untested.", "warnings": ["Nothing tests how far the two crystals would react in time, or whether this interface could be grown. Other faces, endings or oxygen contents can give very different values."], "substrate": {"formula": "BaMgF4", "space_group": "Cmc2_1", "lattice_lengths_A": [4.108, 14.245, 5.765], "face": "(010)", "cells_in_the_ending": 1, "outer_planes_before_relaxing": "F, F at 0.4 Å, Ba at 0.7 Å, MgF at 1.6 Å", "on_the_relaxed_bare_face": "each element's outermost atom lies at a depth of 0.0 Å for F, 0.9 Å for Ba and 1.4 Å for Mg", "hse06_gap_eV": 9.46, "r2scan_rvv10_gap_without_spin_orbit_coupling_eV": 8.11, "spin_orbit_coupling_included": true, "bare_ionisation_energy_eV": 10.08, "bare_electron_affinity_eV": 0.61}, "film": {"formula": "RbAu", "space_group": "Pm-3m", "lattice_lengths_A": [4.047, 4.047, 4.047], "face": "(110)", "cells_in_the_ending": 1, "outer_planes_before_relaxing": "RbAu, RbAu at 2.9 Å", "on_the_relaxed_bare_face": "each element's outermost atom lies at a depth of 0.0 Å for Rb and 0.2 Å for Au", "note": "The lattice lengths are the unstrained crystal's, and the bare levels the strained film's.", "hse06_gap_eV": 0.18, "r2scan_rvv10_gap_without_spin_orbit_coupling_eV": 0.38, "spin_orbit_coupling_included": true, "bare_ionisation_energy_eV": 2.88, "bare_electron_affinity_eV": 2.7}, "fit": "1 cell of RbAu(110) on 1 of BaMgF₄(010), with [001] along [100], in 23.7 Å² and 52 atoms; the film is strained by +1.5% and +0.7% in the plane and −0.5% along its normal", "values": {"valence_offset_eV": 6.51, "conduction_offset_eV": -2.77, "work_of_separation_J_per_m2": 0.65, "shortest_distance_across_A": 2.68, "interface_dipole_eV": -0.68, "alignment": "straddling (type I), with the lower conduction edge in RbAu and the higher valence edge in RbAu"}, "standard_errors": {}, "definitions": {"valence_offset_eV": "The film's valence edge less the substrate's.", "conduction_offset_eV": "The film's conduction edge less the substrate's.", "work_of_separation_J_per_m2": "The energy to part the interface into two relaxed slabs, with the film still strained.", "shortest_distance_across_A": "The shortest distance between an atom of the substrate and one of the film.", "interface_dipole_eV": "How far joining raises the film's levels against the substrate's, from where a common vacuum level puts them."}, "search": ["the learned potential PET-MAD, with D3's dispersion, relaxed 32 placings, and has a work of separation of 0.74 J/m² for this one", "BaMgF₄ ends, before relaxing and in one cell of its face, in F, F at 0.4 Å, Ba at 0.7 Å, MgF at 1.6 Å", "RbAu ends, before relaxing and in one cell of its face, in RbAu, RbAu at 2.9 Å"], "other_endings": [], "bonding": "shortest distance across 2.68 Å (Rb–F, the film's atom first); contacts within 1.17 times their covalent radii and 0.7 Å of both atoms' shortest: Rb–F 8.4 per nm² at 2.68–2.90 Å, Au–Ba 4.2 per nm² at 3.42 Å", "structure": {"cell_A": [[4.108, 0.0, 0.0], [0.0, 5.765, 0.0], [0.0, 0.0, 56.0]], "symbols": "F F Ba Mg F F F F Mg Ba F F F F Ba Mg F F F F Mg Ba F F F F Ba Mg F F F F Mg Ba F F Rb Au Rb Au Rb Au Rb Au Rb Au Rb Au Rb Au Rb Au", "substrate_atoms": 36, "positions_from_the_learned_potential_A": [[2.05, 4.31, 6.96], [2.05, 1.43, 7.34], [4.11, 2.89, 7.83], [2.06, 5.61, 8.41], [4.11, 5.57, 8.58], [2.05, 3.89, 9.49], [2.05, 0.96, 10.04], [0.0, 2.66, 10.87], [2.06, 2.69, 11.01], [0.0, 5.75, 11.84], [2.05, 4.2, 12.2], [2.05, 1.51, 12.56], [0.0, 4.4, 14.09], [4.11, 1.32, 14.45], [2.05, 2.87, 14.81], [0.0, 5.57, 15.64], [2.05, 5.54, 15.76], [0.0, 3.82, 16.57], [0.0, 0.94, 17.2], [2.05, 2.66, 18.01], [0.0, 2.69, 18.13], [2.05, 5.75, 18.96], [0.0, 4.2, 19.32], [4.11, 1.51, 19.69], [2.05, 4.4, 21.21], [2.05, 1.32, 21.58], [4.11, 2.88, 21.88], [2.06, 5.57, 22.76], [4.11, 5.54, 22.91], [2.05, 3.86, 23.77], [2.05, 0.97, 24.32], [4.11, 2.68, 25.25], [2.05, 2.69, 25.32], [4.11, 5.73, 26.02], [2.05, 4.21, 26.52], [2.05, 1.45, 26.82], [2.06, 5.2, 49.04], [0.01, 2.32, 48.85], [2.06, 2.31, 46.12], [0.01, 5.2, 46.2], [2.07, 5.19, 43.33], [0.01, 2.31, 43.33], [2.07, 2.31, 40.49], [0.01, 5.19, 40.49], [2.07, 5.19, 37.64], [0.01, 2.31, 37.64], [2.07, 2.31, 34.79], [0.01, 5.19, 34.79], [2.07, 5.09, 32.08], [0.01, 2.09, 31.85], [2.05, 2.9, 29.06], [4.11, 0.14, 29.59]], "relaxed_positions_A": [[2.05, 4.31, 6.96], [2.05, 1.43, 7.34], [4.11, 2.89, 7.83], [2.06, 5.61, 8.41], [4.11, 5.57, 8.58], [2.05, 3.89, 9.49], [2.05, 0.96, 10.04], [0.0, 2.66, 10.87], [2.06, 2.69, 11.01], [0.0, 5.75, 11.84], [2.05, 4.2, 12.2], [2.05, 1.51, 12.56], [0.0, 4.4, 14.09], [4.11, 1.32, 14.45], [2.05, 2.87, 14.81], [0.0, 5.57, 15.64], [2.05, 5.54, 15.76], [0.0, 3.82, 16.57], [0.0, 0.94, 17.2], [2.05, 2.66, 18.01], [0.0, 2.69, 18.13], [2.05, 5.75, 18.96], [0.0, 4.2, 19.32], [4.11, 1.51, 19.69], [2.05, 4.4, 21.21], [2.05, 1.32, 21.58], [4.11, 2.87, 21.94], [2.05, 5.57, 22.77], [4.11, 5.54, 22.88], [2.05, 3.83, 23.72], [2.05, 0.96, 24.32], [4.11, 2.68, 25.21], [2.05, 2.7, 25.31], [4.11, 5.76, 26.11], [2.05, 4.23, 26.49], [2.05, 1.48, 26.82], [2.06, 5.2, 49.04], [0.0, 2.32, 48.85], [2.06, 2.31, 46.13], [0.01, 5.2, 46.21], [2.06, 5.19, 43.34], [0.01, 2.31, 43.34], [2.06, 2.31, 40.49], [0.01, 5.19, 40.49], [2.06, 5.19, 37.65], [0.01, 2.31, 37.65], [2.06, 2.31, 34.8], [0.01, 5.19, 34.8], [2.06, 5.09, 32.09], [0.01, 2.1, 31.8], [2.06, 2.93, 29.08], [4.11, 0.14, 29.53]], "largest_force_eV_per_A": 0.03}, "run_times": ["structure search with the learned potential PET-MAD and D3 (52 atoms): 100 s on 16 vCPUs (AMD EPYC).", "r²SCAN+rVV10 potentials and edges of a bulk crystal in our DFT code, 2 runs (2 to 12 atoms): 3 to 6 s each on 16 vCPUs (AMD EPYC).", "HSE06 band edges of a bulk crystal in our DFT code, 2 runs (2 to 12 atoms): 4 to 13 s each on 16 vCPUs (AMD EPYC).", "r²SCAN+rVV10 relaxation of a slab in our DFT code, 3 runs (16 to 52 atoms): 30 to 134 s each on 16 vCPUs (AMD EPYC, Intel Xeon).", "r²SCAN+rVV10 single point of a slab in our DFT code, 3 runs (16 to 52 atoms): 12 to 39 s each on 16 vCPUs (AMD EPYC)."]}